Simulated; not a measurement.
{"material": "Fm-3m PaN(110) on Pnma LaLuO₃(001)", "family": "metals on semiconductors and insulators", "design": {"substrate": "LaLuO3", "film": "PaN", "fit": 1}, "method": "One abrupt interface between two stoichiometric slabs in vacuum, at 0 K, with the film strained to the substrate. Indices are on the axes of each space group's standard setting. Each crystal was relaxed beforehand in r²SCAN+rVV10 in VASP. The learned potential PET-MAD ranked its faces and endings, and with D3 chose the arrangement, and but for magnetic metals and some other magnets set the film's thinning and inner displacements and each slab's far face, which DFT holds as they are. r²SCAN+rVV10 in our DFT code (PAW, 480 eV, dipole correction) relaxed up to 6 Å on each side of the interface, and the same atoms of each slab alone, for up to three pairs of endings. The values are those of the pair with the highest work of separation less the cost of its two cuts, which is the potential's less what the bare slabs gain in DFT. Band edges are those of the unstrained bulk crystals in HSE06, plus any spin–orbit shift from r²SCAN in VASP, lined up by the atoms' potentials in each slab's middle, and followed to the interface along any field there.", "check_against_measurements": {"summary": "The barriers were compared with published measurements on 249 pairs, whatever face was measured and with a pair's two barriers related by its measured gap, and were 0.45 eV off for electrons and 0.53 for holes (root mean square), with the largest misses on wide gaps. Their differences between two substrates under one metal beat predicting none, though for electrons only narrowly without the gaps of over 5 eV, but those between two metals on one substrate didn't: they were 0.44 eV off against 0.38, though 70% of those measured at 0.2 eV or more had the right sign. The works were compared with those of 62 pairs, mostly from liquid drops on ceramics or glass and then raised by 28% (the median by which the solid metals' calculated surface energies exceed their liquids' measured surface tensions), and were 0.76 J/m² too high on average, most of all on nitrides, SiC and diamond, and their differences were worse than predicting none (1.04 against 0.54 J/m²). The dipole is unchecked. Where two metals' barriers were calculated to differ by 0.65 eV or more, the measured difference was typically a third of that, so a ranking of metals is the calculation's, and may not hold in real contacts. The 25 electron barriers that were calculated at 0.6 eV or less, with 1.5 eV or more for holes, were 0.5 eV too low on average. About a fifth of the library was added after this comparison: most of its magnets, ordered alloys and semimetals, every crystal of over 24 atoms, and those with Pr, Nd or a noble gas. Eleven electron barriers with those metals, seven of them Cr's, were then 0.77 eV off, or 0.43 without Cr on BN, which was 2.2 eV too low. Three more were stopped unfinished.", "properties": {"electron barrier": {"bar": "missed, with an error in a change of substrate of 0.63 eV, against a bar of 0.40 and 1.31 for predicting no change", "least_change_taken_as_resolved": "0.65 eV"}, "hole barrier": {"bar": "missed, with an error in a change of substrate of 0.80 eV, against a bar of 0.40 and 1.71 for predicting no change", "least_change_taken_as_resolved": "0.8 eV"}}, "failed": {"a barrier's change between two metals on one substrate": "an error of 0.44 eV, against a bar of 0.40 and 0.38 for predicting no change", "work of separation": "an error in a change of 1.04 J/m², against a bar of 0.45 and 0.54 for predicting no change"}}, "known_limit": "Against measurements of liquid metals on crystals with a gap, this method's works of separation did worse than predicting no change. They are those of ideal, clean faces, and can be many times the measured ones, above all on diamond, SiC and nitrides. Where our DFT code holds a lanthanide's 4f shell in the core, it uses pslibrary's PAW files with an added f projector. That projector was set by agreement with VASP, so a repeat in VASP isn't wholly independent.", "warnings": ["The 4f electrons of Lu are held in the core, as for a trivalent atom, by pslibrary's PAW files with an added f projector that was set by agreement with VASP.", "Nothing tests how far the two crystals would react in time, or whether this interface could be grown. Other faces, endings or oxygen contents can give very different values."], "caution": "Some of these results are doubtful; see the notes after them.", "substrate": {"formula": "LaLuO3", "space_group": "Pnma", "lattice_lengths_A": [5.956, 8.295, 5.778], "face": "(001)", "cells_in_the_ending": 1, "outer_planes_before_relaxing": "O₂, O at 0.5 Å, La₂Lu₂ at 1.1 Å, O at 1.8 Å", "on_the_relaxed_bare_face": "each element's outermost atom lies at a depth of 0.0 Å for O, 0.7 Å for La and 0.9 Å for Lu", "hse06_gap_eV": 6.56, "r2scan_rvv10_gap_without_spin_orbit_coupling_eV": 5.11, "spin_orbit_coupling_included": true, "bare_ionisation_energy_eV": 6.14, "bare_electron_affinity_eV": -0.41}, "film": {"formula": "PaN", "space_group": "Fm-3m", "lattice_lengths_A": [4.935, 4.935, 4.935], "face": "(110)", "cells_in_the_ending": 1, "outer_planes_before_relaxing": "PaN, PaN at 1.7 Å", "on_the_relaxed_bare_face": "each element's outermost atom lies at a depth of 0.0 Å for Pa and 0.2 Å for N", "note": "The lattice lengths are the unstrained crystal's, and the bare levels the strained film's.", "bare_work_function_eV": 2.84}, "fit": "3 cells of PaN(110) on 1 of LaLuO₃(001), with [1-1-2] along [100], in 49.4 Å² and 112 atoms; the film is strained by −1.5% and −3.0% in the plane and +3.0% along its normal", "values": {"electron_barrier_eV": 2.25, "hole_barrier_eV": 4.31, "work_of_separation_J_per_m2": 1.9, "shortest_distance_across_A": 2.15, "interface_dipole_eV": 1.01}, "standard_errors": {}, "definitions": {"electron_barrier_eV": "The substrate's conduction edge less the Fermi level.", "hole_barrier_eV": "The Fermi level less the substrate's valence edge.", "work_of_separation_J_per_m2": "The energy to part the interface into two relaxed slabs, with the film still strained.", "shortest_distance_across_A": "The shortest distance between an atom of the substrate and one of the film.", "interface_dipole_eV": "How far joining raises the film's levels against the substrate's, from where a common vacuum level puts them."}, "search": ["the learned potential PET-MAD, with D3's dispersion, relaxed 32 placings, and has a work of separation of 2.35 J/m² for this one", "LaLuO₃ ends, before relaxing and in one cell of its face, in O₂, O at 0.5 Å, La₂Lu₂ at 1.1 Å, O at 1.8 Å", "PaN ends, before relaxing and in one cell of its face, in PaN, PaN at 1.7 Å"], "other_endings": [], "bonding": "shortest distance across 2.15 Å (Pa–O, the film's atom first); contacts within 1.17 times their covalent radii and 0.7 Å of both atoms' shortest: Pa–O 6.1 per nm² at 2.15–2.37 Å, N–La 2.0 per nm² at 2.84 Å", "structure": {"cell_A": [[5.956, 0.0, 0.0], [0.0, 8.295, 0.0], [0.0, 0.0, 46.08]], "symbols": "O O O La Lu Lu La O O O O O O La Lu Lu La O O O O O O La Lu Lu La O O O O O O La Lu Lu La O O O O O O La Lu Lu La O O O O O O La Lu Lu La O O O O O O La Lu Lu La O O O Pa N Pa N Pa N Pa N Pa N Pa N Pa N Pa N Pa N Pa N Pa N Pa N Pa N Pa N Pa N Pa N Pa N Pa N Pa N Pa N Pa N", "substrate_atoms": 70, "positions_from_the_learned_potential_A": [[2.16, 3.97, 7.14], [2.16, 0.17, 7.14], [0.39, 6.22, 7.53], [3.18, 2.07, 7.89], [0.2, 8.27, 8.01], [0.2, 4.17, 8.01], [2.84, 6.22, 7.72], [5.61, 2.07, 8.22], [4.22, 4.7, 9.07], [4.22, 7.74, 9.07], [1.04, 4.44, 9.89], [1.04, 7.99, 9.89], [2.7, 2.07, 10.15], [5.63, 6.22, 10.71], [3.0, 8.28, 10.81], [3.0, 4.16, 10.81], [0.31, 2.07, 10.94], [3.26, 6.22, 11.52], [4.75, 3.59, 11.99], [4.75, 0.56, 11.99], [1.8, 3.64, 12.59], [1.8, 0.51, 12.59], [0.28, 6.22, 13.05], [3.27, 2.07, 13.64], [0.0, 0.0, 13.72], [0.0, 4.15, 13.72], [2.69, 6.22, 13.8], [5.67, 2.07, 14.4], [4.15, 4.66, 14.86], [4.15, 7.78, 14.86], [1.18, 4.66, 15.48], [1.18, 7.78, 15.48], [2.7, 2.07, 15.94], [5.67, 6.22, 16.53], [2.98, 0.0, 16.61], [2.98, 4.15, 16.61], [0.29, 2.07, 16.69], [3.26, 6.22, 17.29], [4.78, 3.64, 17.74], [4.78, 0.51, 17.74], [1.8, 3.64, 18.37], [1.8, 0.51, 18.37], [0.28, 6.22, 18.83], [3.27, 2.07, 19.42], [0.0, 0.0, 19.5], [0.0, 4.15, 19.5], [2.69, 6.22, 19.58], [5.67, 2.07, 20.18], [4.15, 4.66, 20.63], [4.15, 7.78, 20.63], [1.13, 4.59, 21.34], [1.19, 7.77, 21.29], [2.67, 2.08, 21.73], [5.64, 6.24, 22.25], [2.98, 0.06, 22.37], [2.98, 4.1, 22.42], [0.26, 2.19, 22.45], [3.25, 6.22, 22.95], [4.73, 3.62, 23.68], [4.9, 0.43, 23.4], [1.71, 3.6, 24.2], [1.9, 0.45, 24.3], [0.27, 6.21, 24.68], [3.1, 2.14, 25.55], [5.92, 0.01, 25.16], [5.9, 4.19, 25.46], [2.68, 6.27, 25.12], [5.67, 2.03, 26.04], [3.8, 4.56, 26.32], [4.07, 7.85, 26.21], [4.48, 7.39, 38.94], [0.51, 6.0, 38.78], [1.49, 7.4, 37.28], [5.45, 0.49, 37.34], [4.46, 7.39, 35.46], [0.49, 6.02, 35.37], [1.49, 7.39, 33.65], [3.47, 6.01, 33.65], [4.46, 7.39, 31.83], [0.5, 6.03, 31.89], [1.49, 7.4, 29.97], [5.46, 0.5, 30.01], [4.43, 7.4, 28.28], [0.48, 6.01, 28.51], [0.51, 1.86, 38.94], [2.49, 0.47, 38.78], [3.48, 1.87, 37.28], [1.48, 3.25, 37.34], [0.49, 1.86, 35.46], [2.47, 0.49, 35.37], [3.47, 1.86, 33.65], [5.46, 0.48, 33.65], [0.49, 1.87, 31.84], [2.45, 0.48, 31.9], [3.44, 1.84, 30.05], [1.5, 3.27, 29.95], [0.42, 1.9, 28.18], [2.37, 0.59, 28.48], [2.49, 4.63, 38.94], [4.48, 3.24, 38.78], [5.46, 4.63, 37.28], [3.47, 6.02, 37.34], [2.48, 4.63, 35.46], [4.46, 3.25, 35.37], [5.46, 4.63, 33.65], [1.49, 3.24, 33.65], [2.48, 4.62, 31.84], [4.46, 3.25, 31.89], [5.5, 4.64, 30.05], [3.47, 6.0, 30.03], [2.62, 4.61, 28.23], [4.49, 3.2, 28.63]], "relaxed_positions_A": [[2.16, 3.97, 7.14], [2.16, 0.17, 7.14], [0.39, 6.22, 7.53], [3.18, 2.07, 7.89], [0.2, 8.27, 8.01], [0.2, 4.17, 8.01], [2.84, 6.22, 7.72], [5.61, 2.07, 8.22], [4.22, 4.7, 9.07], [4.22, 7.74, 9.07], [1.04, 4.44, 9.89], [1.04, 7.99, 9.89], [2.7, 2.07, 10.15], [5.63, 6.22, 10.71], [3.0, 8.28, 10.81], [3.0, 4.16, 10.81], [0.31, 2.07, 10.94], [3.26, 6.22, 11.52], [4.75, 3.59, 11.99], [4.75, 0.56, 11.99], [1.8, 3.64, 12.59], [1.8, 0.51, 12.59], [0.28, 6.22, 13.05], [3.27, 2.07, 13.64], [0.0, 0.0, 13.72], [0.0, 4.15, 13.72], [2.69, 6.22, 13.8], [5.67, 2.07, 14.4], [4.15, 4.66, 14.86], [4.15, 7.78, 14.86], [1.18, 4.66, 15.48], [1.18, 7.78, 15.48], [2.7, 2.07, 15.94], [5.67, 6.22, 16.53], [2.98, 0.0, 16.61], [2.98, 4.15, 16.61], [0.29, 2.07, 16.69], [3.26, 6.22, 17.29], [4.78, 3.64, 17.74], [4.78, 0.51, 17.74], [1.8, 3.64, 18.37], [1.8, 0.51, 18.37], [0.28, 6.22, 18.83], [3.27, 2.07, 19.42], [0.0, 0.0, 19.5], [0.0, 4.15, 19.5], [2.69, 6.22, 19.58], [5.67, 2.07, 20.18], [4.15, 4.66, 20.63], [4.15, 7.78, 20.63], [1.18, 4.6, 21.27], [1.22, 7.77, 21.24], [2.71, 2.07, 21.73], [5.65, 6.2, 22.25], [2.99, 0.04, 22.4], [2.98, 4.09, 22.44], [0.31, 2.17, 22.45], [3.23, 6.22, 22.97], [4.87, 3.78, 23.46], [4.95, 0.37, 23.3], [1.72, 3.62, 24.17], [1.88, 0.43, 24.3], [0.23, 6.21, 24.7], [3.03, 2.04, 25.81], [5.86, 0.01, 25.07], [5.79, 4.16, 25.32], [2.62, 6.22, 25.15], [5.69, 2.02, 25.93], [3.75, 4.47, 26.17], [4.06, 7.87, 26.15], [4.46, 7.46, 38.85], [0.49, 6.07, 38.68], [1.48, 7.46, 37.19], [5.44, 0.55, 37.25], [4.45, 7.46, 35.37], [0.47, 6.08, 35.28], [1.47, 7.46, 33.55], [3.46, 6.07, 33.55], [4.45, 7.46, 31.77], [0.5, 6.1, 31.77], [1.47, 7.47, 29.92], [5.45, 0.56, 29.95], [4.41, 7.48, 28.24], [0.56, 5.98, 28.4], [0.49, 1.93, 38.85], [2.48, 0.54, 38.68], [3.46, 1.93, 37.19], [1.47, 3.32, 37.25], [0.48, 1.93, 35.37], [2.46, 0.55, 35.28], [3.46, 1.93, 33.55], [5.44, 0.54, 33.55], [0.47, 1.93, 31.77], [2.44, 0.52, 31.8], [3.41, 1.91, 30.01], [1.45, 3.31, 29.86], [0.37, 1.93, 28.15], [2.35, 0.74, 28.24], [2.48, 4.69, 38.85], [4.46, 3.3, 38.68], [5.45, 4.7, 37.19], [3.45, 6.08, 37.25], [2.46, 4.69, 35.37], [4.44, 3.32, 35.28], [5.44, 4.69, 33.55], [1.47, 3.31, 33.55], [2.47, 4.69, 31.77], [4.45, 3.3, 31.79], [5.47, 4.7, 30.01], [3.45, 6.09, 29.98], [2.6, 4.7, 28.22], [4.47, 3.22, 28.51]], "largest_force_eV_per_A": 0.078}, "notes_on_the_results": {"warnings": ["The slab of LaLuO₃ carries a field, by which its levels are put 0.20 eV lower at the interface than in its middle. The values are less sure for that."]}, "run_times": ["structure search with the learned potential PET-MAD and D3 (112 atoms): 200 s on 16 vCPUs (AMD EPYC).", "r²SCAN+rVV10 potentials and edges of a bulk crystal in our DFT code (20 atoms): 13 s on 16 vCPUs (AMD EPYC).", "HSE06 band edges of a bulk crystal in our DFT code (20 atoms): 108 s on 60 vCPUs (AMD EPYC).", "r²SCAN+rVV10 relaxation of a slab in our DFT code, 5 runs (42 to 112 atoms): 255 to 7,559 s each on 16 vCPUs (Intel Xeon).", "r²SCAN+rVV10 single point of a slab in our DFT code, 3 runs (42 to 112 atoms): 236 to 5,601 s each on 16 vCPUs (Intel Xeon)."]}